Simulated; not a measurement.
{"material": "amorphous Si₉₄Ti₆ oxynitride with 12% N", "family": "silicate, aluminate and oxynitride glasses", "design": {"Al": 0, "Mg": 0, "Sr": 0, "La": 0, "Y": 0, "Sc": 0, "Ta": 0, "Ti": 6, "nitrogen": 12}, "nominal_atomic_percent": {"Si": 32.56, "Ti": 2.08, "O": 57.52, "N": 7.84}, "method": "One small cell of this glass, which a learned potential quenched from the melt. r²SCAN in the DFT code relaxed the atoms without spin, in a cell whose volume the potential had set, and HSE06 was run on the result. A gap lies between a cell's highest filled and lowest empty levels at Γ, so tail and defect states count. The formation energy is from the elements' crystals and O₂ and N₂ molecules, with no correction. The quench is many orders of magnitude faster than any real melt's, and the glass has no hydrogen or pores, so a deposited film may be denser or lighter. This composition may crystallise, unmix or lose nitrogen when it is really melted.", "check_against_measurements": "None of these values has been checked against measurements.", "atoms_in_the_cell": {"N": 6, "O": 45, "Si": 25, "Ti": 2}, "shows_crystalline_order": false, "formation_energy_ev_per_atom": -2.642, "r2scan_gap_ev": 2.824, "hse06_gap_ev": 4.019, "relaxation": {"converged": true, "steps": 7, "energy_change_ev": -0.1, "largest_force_left_ev_per_angstrom": 0.036}, "structure_from_the_learned_potential": {"cubic_cell_side_angstrom": 10.399, "positions_angstrom": {"N": [[9.222, 9.255, 6.078], [8.776, 3.567, 0.796], [10.144, 9.832, 8.663], [1.555, 3.736, 7.473], [10.38, 1.394, 0.224], [1.51, 5.019, 5.073]], "O": [[5.915, 0.773, 8.966], [0.862, 10.346, 4.626], [0.341, 1.316, 6.841], [7.292, 9.358, 3.182], [7.595, 9.063, 8.244], [1.966, 9.879, 10.123], [3.938, 4.221, 6.235], [7.363, 3.09, 3.038], [6.549, 2.057, 0.75], [6.043, 9.866, 0.95], [9.783, 8.183, 3.591], [0.412, 7.99, 0.288], [7.102, 3.154, 8.95], [0.969, 3.851, 10.126], [3.442, 3.581, 9.802], [4.709, 3.286, 2.116], [2.69, 8.101, 1.575], [8.075, 1.059, 7.483], [9.819, 3.434, 5.835], [4.954, 6.731, 1.545], [1.156, 7.852, 5.357], [1.359, 7.777, 8.136], [5.237, 2.982, 4.499], [0.866, 10.049, 2.05], [4.107, 1.113, 0.497], [7.008, 6.934, 4.683], [3.142, 7.145, 6.297], [9.597, 3.012, 8.551], [9.235, 7.164, 8.877], [4.703, 8.876, 3.063], [1.925, 2.134, 1.999], [7.574, 6.795, 1.895], [6.661, 4.615, 5.912], [6.394, 4.786, 0.539], [2.335, 9.9, 6.656], [6.675, 7.139, 9.838], [2.34, 2.14, 5.457], [3.21, 6.732, 3.662], [5.627, 0.959, 3.081], [1.916, 1.621, 8.886], [9.13, 5.83, 5.55], [5.775, 2.365, 6.918], [7.236, 6.598, 7.337], [9.668, 4.416, 3.377], [9.774, 1.884, 2.752]], "Si": [[7.656, 7.498, 8.595], [5.653, 0.812, 0.141], [6.394, 6.378, 0.844], [10.157, 4.728, 4.907], [2.318, 6.542, 4.985], [2.059, 8.287, 6.786], [2.062, 3.27, 9.028], [0.558, 1.239, 1.835], [3.923, 7.589, 2.455], [10.289, 9.024, 4.896], [5.901, 9.866, 2.584], [1.491, 8.975, 0.997], [8.788, 9.954, 7.509], [0.071, 8.19, 9.097], [9.981, 2.993, 10.145], [0.055, 2.882, 7.196], [1.524, 0.756, 5.873], [2.409, 3.736, 5.996], [6.762, 1.82, 8.051], [0.857, 0.491, 9.454], [7.518, 5.981, 5.892], [5.82, 2.562, 3.088], [7.181, 3.451, 0.139], [5.43, 3.591, 5.942], [8.894, 3.248, 2.517]], "Ti": [[3.421, 2.669, 1.057], [8.017, 7.738, 3.386]]}}, "structure_relaxed_by_dft": {"cubic_cell_side_angstrom": 10.399, "positions_angstrom": {"N": [[9.232, 9.22, 6.109], [8.783, 3.572, 0.806], [10.118, 9.836, 8.697], [1.582, 3.736, 7.478], [10.366, 1.395, 0.241], [1.508, 5.041, 5.079]], "O": [[5.882, 0.805, 8.971], [0.842, 10.354, 4.61], [0.352, 1.319, 6.82], [7.332, 9.345, 3.135], [7.575, 9.071, 8.262], [1.952, 9.893, 10.139], [3.942, 4.24, 6.194], [7.358, 3.111, 3.032], [6.528, 2.068, 0.758], [6.049, 9.865, 0.93], [9.777, 8.179, 3.595], [0.455, 7.944, 0.266], [7.149, 3.143, 8.961], [0.996, 3.844, 10.148], [3.469, 3.53, 9.811], [4.686, 3.265, 2.143], [2.697, 8.13, 1.59], [8.043, 1.041, 7.468], [9.842, 3.451, 5.85], [4.943, 6.726, 1.523], [1.172, 7.865, 5.332], [1.339, 7.785, 8.098], [5.258, 2.933, 4.515], [0.803, 10.007, 2.033], [4.101, 1.093, 0.553], [7.005, 6.993, 4.689], [3.15, 7.176, 6.295], [9.628, 2.977, 8.562], [9.23, 7.177, 8.877], [4.74, 8.863, 3.054], [1.918, 2.064, 2.017], [7.571, 6.752, 1.888], [6.656, 4.657, 5.863], [6.377, 4.776, 0.526], [2.322, 9.911, 6.637], [6.677, 7.135, 9.843], [2.33, 2.156, 5.429], [3.229, 6.742, 3.667], [5.67, 0.943, 3.074], [1.873, 1.634, 8.894], [9.125, 5.851, 5.528], [5.766, 2.419, 6.95], [7.237, 6.602, 7.343], [9.662, 4.413, 3.396], [9.767, 1.886, 2.773]], "Si": [[7.654, 7.507, 8.603], [5.644, 0.822, 0.149], [6.392, 6.366, 0.839], [10.146, 4.74, 4.921], [2.325, 6.572, 4.985], [2.051, 8.308, 6.766], [2.083, 3.264, 9.042], [0.53, 1.208, 1.844], [3.938, 7.594, 2.451], [10.27, 9.026, 4.894], [5.926, 9.852, 2.56], [1.487, 8.967, 0.985], [8.774, 9.945, 7.52], [0.075, 8.185, 9.091], [10.001, 2.991, 10.159], [0.084, 2.876, 7.208], [1.521, 0.765, 5.843], [2.41, 3.748, 5.989], [6.762, 1.828, 8.061], [0.844, 0.493, 9.466], [7.514, 6.03, 5.88], [5.822, 2.548, 3.085], [7.187, 3.443, 0.147], [5.441, 3.609, 5.925], [8.895, 3.247, 2.526]], "Ti": [[3.392, 2.64, 1.08], [8.017, 7.721, 3.364]]}}, "run_times": ["a learned potential's quench at 7 K/ps in LAMMPS, 4 melts to a run, 4 runs (396 to 404 atoms): 4,677 to 4,785 s each on 4 vCPUs (AMD EPYC).", "a learned potential's quench of 6 small cells in LAMMPS (78 atoms): 221 s on 4 vCPUs (AMD EPYC).", "r²SCAN relaxation, 6 runs (78 atoms): 29 to 72 s each on 16 vCPUs (AMD EPYC, Intel Xeon).", "r²SCAN single point, 6 runs (78 atoms): 8 to 29 s each on 16 vCPUs (AMD EPYC, Intel Xeon).", "HSE06 single point, 6 runs (78 atoms): 29 to 124 s each on 16 vCPUs (AMD EPYC, Intel Xeon)."]}